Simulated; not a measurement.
{"formula": "FrCmCl4", "space_group": "P-1", "property": "magnetic ground state among collinear orders", "method": {"name": "r²SCAN+rVV10", "program": "dft", "known_error": "On compounds of Ce, Yb and the actinides in our tests, it told rightly whether a magnet has a net moment or is an antiferromagnet in 29 of 41, and gave moments to 30 of 43 that have no magnetic order."}, "notes": ["The moments are spins alone, and a site's is that within a sphere whose radius is about 0.4 of its atom's shortest bond.", "The values with spin–orbit coupling rest on a further run, with no atom moved and the spins started along c. All the others leave it out.", "Nearly all the compounds of Cm and Fr from which the hull is built are copies of like elements' compounds, so a missing competing phase is likelier than usual.", "The gap of a halide in r²SCAN+rVV10 is typically 25 to 35% too narrow, by our tests.", "With spin–orbit coupling a gap in r²SCAN+rVV10 is usually too narrow, so it needn't be nearer the real one than the gap without."], "caution": "Some of these results are doubtful; see the notes after them.", "values": {"magnetic_order": "antiferromagnetic", "kind_of_order_is_decided_in_this_method": true, "net_moment_μB_per_formula_unit": 0.0, "site_moments_μB": {"Cm": [6.68, -6.68]}, "with_spin_orbit": {"sizes_of_spin_moments_μB": {"Cm": 6.51}}, "without_it_on_the_same_k_points": {"sizes_of_spin_moments_μB": {"Cm": 6.68}}, "list_of_orders": [{"order": "the ground state's order (spins opposed in all of the Cm–Cm pairs at 4.23 Å, all at 4.47 Å, all at 4.53 Å and all at 8.42 Å)", "energy_meV_per_magnetic_atom": -3.3}, {"order": "spins opposed in all of the Cm–Cm pairs at 4.23 Å, all at 4.47 Å, all at 4.53 Å and none at 8.42 Å", "energy_meV_per_magnetic_atom": -3.2}, {"order": "spins opposed in all of the Cm–Cm pairs at 4.23 Å, all at 4.47 Å, none at 4.53 Å and all at 8.42 Å", "energy_meV_per_magnetic_atom": -3.2}, {"order": "spins opposed in all of the Cm–Cm pairs at 4.23 Å, all at 4.47 Å, none at 4.53 Å and none at 8.42 Å", "energy_meV_per_magnetic_atom": -3.2}, {"order": "parallel spins", "energy_meV_per_magnetic_atom": 0}]}, "structure": {"cell": {"a": 6.49, "b": 6.951, "c": 8.561, "alpha": 90.1, "beta": 96.81, "gamma": 100.83}, "sites": [["Fr", "2i", 0.2464, 0.2787, 0.0493], ["Cm", "2i", 0.1882, 0.7967, 0.4474], ["Cl", "2i", 0.1001, -0.0033, 0.7041], ["Cl", "2i", 0.1233, 0.5138, 0.6819], ["Cl", "2i", 0.304, 0.7806, 0.1545], ["Cl", "2i", 0.4076, 0.2041, 0.4363]], "relaxed_in": "r²SCAN+rVV10", "starting_structure": "a guess, made by putting other elements into another crystal's structure, with its cell estimated from like compounds, by learned potentials and a fit to DFT's volumes"}, "ground_state": {"method": "r²SCAN+rVV10", "program": "dft", "energy_above_hull_meV_per_atom": 10}, "notes_on_the_results": {"notes": ["By their coarse meshes of k-points, the list's energies can be several meV off.", "Spins are opposed in all of the Cm–Cm pairs at 4.23 Å and in all at 4.47 Å. The spins form alternating (010) layers, 2.8 to 4.1 Å apart.", "This is the lowest state found from 21 collinear starts. The list's distances and energies, per Cm, are from rougher runs with fewer k-points, on the structure relaxed from parallel spins. With the full k-points, and relaxed only where that promised a gain, this state lies 3.3 meV per Cm below parallel spins. Relaxing this order promised next to no gain, so its structure is the one to which the parallel start relaxed. The list leaves out further states, from −2.6 up."]}}